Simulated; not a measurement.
{"property": "how strain changes a point defect's energies", "host": "wurtzite ZnO", "formula": "ZnO", "defect": "a vacancy of O", "symbol": "v_O", "method": "Plane-wave PAW DFT, in a supercell of 140 sites with one k-point away from Γ, Gaussian smearing of 0.01 eV and no symmetry, at 0 K and without vibrations, dispersion or spin–orbit coupling. Each charge starts from its own lowest site, structure and spin, which a search of many sites, rebonded shapes and random moves had found in r²SCAN and HSE06, without strain and with an older build. HSE06 relaxed the atoms to 0.005 eV/Å without strain, and to 0.01 at each strain of the series. DD-r²SCAN and r²SCAN each moved the atoms again, without strain. Each method has its own lattice and elastic constants, and its cutoff's middle is 510 eV in HSE06, 570 eV in DD-r²SCAN and 570 eV in r²SCAN. DD-r²SCAN is a dielectric-dependent global hybrid on r²SCAN, whose 23.1% of exact exchange is the inverse of r²SCAN's optical permittivity. Each relaxed cell was searched for lower electronic states. A strained one starts from the unstrained structure and magnetic order, so another form may come lower under strain. Dipoles come from the stress less the perfect supercell's, averaged over the defect's own symmetry. Charged formation energies have Kumagai and Oba's correction, with r²SCAN's static permittivity and its slope in the strain. Their dipoles take the band edge's own slope, in place of the program's estimated offset.", "known_error": "Against measurements, and as a share of their mean size, HSE06 missed the volumes of 12 dopants in Si, Ge, GaAs and diamond by 20% on average, the pressure shifts of 16 levels in Si, Ge, GaAs and InP by 19%, and the traceless dipoles of 6 defects in Si and diamond by 26%, with every clear sign right. Most of those levels' shifts are largely the band's own. No other host was checked, and so no oxide or nitride.", "definitions": "Strain and stress are positive in tension. The conventional cell's a lies along x and its b in the plane of x and y, and tensors are listed as xx, yy, zz, yz, xz and xy. The elastic dipole is minus the formation energy's slope in the strain, with the atoms' chemical potentials fixed. The relaxation volume is that energy's slope in the pressure, where 1 Å³ is 6.24 meV/GPa. It's the crystal's change of volume at a fixed number of sites. An atom's listed neighbours are only its nearest, and may leave out bonds that are over about a tenth longer. So these volumes and the series leave out the new site that a vacancy's atom may take elsewhere, which its formation volume and enthalpy would include. A charged defect's values depend on where its electrons go, and have the Fermi level tied to the valence band's top unless they name the conduction band. Where a strain splits either edge, dipoles and slopes take its mean, while the series takes the highest valence state and the lowest conduction one. Under biaxial strain the crystal is a film on the named plane with a free face, and under uniaxial stress a bar along the named direction with free sides, both by linear elasticity. The values hold only for the printed form and its copies under the host's symmetry. Any form on an unlike site or along an unlike bond (basal instead of along c, or the reverse) wasn't strained, though it can lie close in energy and have slopes of the other sign.", "notes": [], "host_crystal": {"space_group": "P6_3mc", "a_b_c_Å": {"HSE06": [3.249, 3.249, 5.221], "DD-r²SCAN": [3.226, 3.226, 5.176], "r²SCAN": [3.236, 3.236, 5.211]}, "volume_per_atom_Å3": {"HSE06": 11.94, "DD-r²SCAN": 11.66, "r²SCAN": 11.81}, "bulk_modulus_GPa": {"HSE06": 145, "DD-r²SCAN": 158, "r²SCAN": 150}, "elastic_constants_in_HSE06_GPa": {"C11": 213, "C12": 121, "C13": 105, "C33": 219, "C44": 43, "C66": 46}, "band_gap_eV": {"HSE06": 2.52, "DD-r²SCAN": 3.41, "r²SCAN": 1.26}, "gap_under_pressure_meV_per_GPa": {"HSE06": 16.1, "DD-r²SCAN": 15.4, "r²SCAN": 10.3}, "dipole_to_add_per_unit_charge_for_the_conduction_band_in_HSE06_eV": [1.6, 1.6, 3.6, 0.0, 0.0, 0.0]}, "states": [{"charge": 2, "net_spin_μB": 0, "structure_in_HSE06": {"point_group_within_0.1_Å": "3m", "in_words": "A site of O, which in the perfect crystal has 4 neighbours at a mean 1.98 Å, is empty, with 4 Zn at 2.45 to 2.56 Å from its middle. The host's other largest moves are Zn by 0.57 Å, Zn by 0.47 Å, Zn by 0.47 Å and Zn by 0.47 Å.", "nearest_atoms_Å": ["Zn -2.01 1.17 0.77", "Zn 2.01 1.17 0.77", "Zn 0.00 -2.33 0.76", "Zn 0.00 0.00 -2.55"]}, "elastic_dipole_eV": {"HSE06": [14.4, 14.4, 11.1, 0.0, 0.0, 0.0], "DD-r²SCAN": [15.0, 15.0, 11.7, 0.0, 0.0, 0.0], "r²SCAN": [14.7, 14.7, 12.0, 0.0, 0.0, 0.0]}, "relaxation_volume_Å3": {"HSE06": 14.6, "DD-r²SCAN": 14.0, "r²SCAN": 14.7}, "relaxation_volume_with_the_Fermi_level_at_the_conduction_band_Å3": {"HSE06": 19.8, "DD-r²SCAN": 19.0, "r²SCAN": 18.0}, "slopes_of_the_formation_energy": {"meV_per_%_of_biaxial_strain": {"(0 0 1)": {"HSE06": -181, "DD-r²SCAN": -180, "r²SCAN": -173}}, "meV_per_%_of_strain_under_uniaxial_stress": {"[1 0 0]": {"HSE06": -51, "DD-r²SCAN": -49, "r²SCAN": -45}}}}, {"charge": 0, "net_spin_μB": 0, "structure_in_HSE06": {"point_group_within_0.1_Å": "3m", "in_words": "A site of O, which in the perfect crystal has 4 neighbours at a mean 1.98 Å, is empty, with 4 Zn at 1.79 to 1.80 Å from its middle.", "nearest_atoms_Å": ["Zn 0.00 0.00 -1.80", "Zn 1.48 -0.85 0.57", "Zn 0.00 1.70 0.57", "Zn -1.48 -0.85 0.57"]}, "elastic_dipole_eV": {"HSE06": [-7.2, -7.2, -6.8, 0.0, 0.0, 0.0], "DD-r²SCAN": [-8.5, -8.5, -8.0, 0.0, 0.0, 0.0], "r²SCAN": [-9.4, -9.4, -9.1, 0.0, 0.0, 0.0]}, "relaxation_volume_Å3": {"HSE06": -7.8, "DD-r²SCAN": -8.4, "r²SCAN": -9.9}, "slopes_of_the_formation_energy": {"meV_per_%_of_biaxial_strain": {"(0 0 1)": {"HSE06": 80, "DD-r²SCAN": 88, "r²SCAN": 96}}, "meV_per_%_of_strain_under_uniaxial_stress": {"[1 0 0]": {"HSE06": 22, "DD-r²SCAN": 24, "r²SCAN": 25}}}}], "levels": [{"transition": "(+2/0)", "above_the_valence_band_eV": {"HSE06": 1.75, "DD-r²SCAN": 2.06, "r²SCAN": 0.69}, "growth_of_its_distance_from_the_valence_band_meV_per_GPa": {"HSE06": -70, "DD-r²SCAN": -70, "r²SCAN": -77}, "growth_of_its_distance_from_the_conduction_band_meV_per_GPa": {"HSE06": 86, "DD-r²SCAN": 85, "r²SCAN": 87}}], "agreement_of_the_methods": "Each of the defect's volumes and slopes has 3 methods. Of the 9 that aren't close to zero, they agree on every sign, and their range is a median 9% of the largest size. They agree on the order of the charges' volumes.", "series_in_HSE06": {"hydrostatic_pressure": {"volume_change_%": [-1.5, 0.0, 1.5], "pressure_GPa": [2.25, 0.0, -2.1], "band_gap_eV": [2.559, 2.524, 2.489], "charge_+2": {"change_in_formation_energy_meV": [194, 0, -197], "the_same_at_the_conduction_band_meV": [264, 0, -267], "mean_distance_from_an_empty_site_of_O_to_its_neighbours_Å": [2.445, 2.477, 2.507]}, "charge_0": {"change_in_formation_energy_meV": [-116, 0, 97], "mean_distance_from_an_empty_site_of_O_to_its_neighbours_Å": [1.768, 1.798, 1.831]}, "(+2/0)_above_the_valence_band_eV": [1.594, 1.749, 1.896]}, "biaxial_strain_on_(0 0 1)": {"strain_%": [-2.0, -1.0, 0.0, 1.0, 2.0], "stress_GPa": [-4.88, -2.39, 0.0, 2.27, 4.43], "volume_change_per_unit_strain": 1.04, "band_gap_eV": [2.508, 2.519, 2.524, 2.523, 2.516], "rise_of_the_valence_top_beyond_its_mean_slope_meV": [2, 1, 0, 1, 3], "charge_+2": {"change_in_formation_energy_meV": [324, 172, 0, -191, -398], "the_same_at_the_conduction_band_meV": [292, 162, 0, -194, -415], "mean_distance_from_an_empty_site_of_O_to_its_neighbours_Å": [2.431, 2.454, 2.477, 2.501, 2.524]}, "charge_0": {"change_in_formation_energy_meV": [-180, -85, 0, 73, 131], "mean_distance_from_an_empty_site_of_O_to_its_neighbours_Å": [1.758, 1.777, 1.798, 1.821, 1.848]}, "(+2/0)_above_the_valence_band_eV": [1.497, 1.62, 1.749, 1.881, 2.013]}, "uniaxial_stress_along_[1 0 0]": {"strain_%": [-1.0, 0.0, 1.0], "stress_GPa": [-1.33, 0.0, 1.3], "volume_change_per_unit_strain": 0.29, "band_gap_eV": [2.506, 2.524, 2.507], "rise_of_the_valence_top_beyond_its_mean_slope_meV": [17, 0, 16], "charge_+2": {"change_in_formation_energy_meV": [81, 0, -21], "the_same_at_the_conduction_band_meV": [45, 0, -55], "mean_distance_from_an_empty_site_of_O_to_its_neighbours_Å": [2.471, 2.477, 2.484]}, "charge_0": {"change_in_formation_energy_meV": [-22, 0, 21], "mean_distance_from_an_empty_site_of_O_to_its_neighbours_Å": [1.792, 1.798, 1.805]}, "(+2/0)_above_the_valence_band_eV": [1.697, 1.749, 1.77]}}, "run_times": ["HSE06 relaxation and search for lower states of the perfect supercell, in the DFT code (140 atoms): 24 s on one H200.", "HSE06 relaxation and search for lower states, in the DFT code, 2 runs (139 atoms): 25 to 31 s each on one H200.", "HSE06 relaxations and searches for lower states under strain of the perfect supercell, in the DFT code (140 atoms): 40 s on one H100.", "HSE06 relaxations and searches for lower states under strain of the perfect supercell, in the DFT code, 2 runs (140 atoms): 40 to 72 s each on one H200.", "HSE06 relaxations and searches for lower states under strain, in the DFT code, 2 runs (139 atoms): 132 to 145 s each on one H200.", "DD-r²SCAN relaxation and search for lower states of the perfect supercell, in the DFT code (140 atoms): 31 s on one H200.", "DD-r²SCAN relaxation and search for lower states, in the DFT code, 2 runs (139 atoms): 32 to 34 s each on one H200.", "r²SCAN relaxation and search for lower states of the perfect supercell, in the DFT code (140 atoms): 112 s on 8 vCPUs (AMD EPYC).", "r²SCAN relaxation and search for lower states, in the DFT code, 2 runs (139 atoms): 91 to 151 s each on 8 vCPUs (AMD EPYC)."]}